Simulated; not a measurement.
{"reaction": "HfCpCl3 + Si(OH)(CH3)(OSiH3)2 → Hf(OSi(CH3)(OSiH3)2)CpCl2 + HCl", "site": "Si(OH)(CH3)(OSiH3)2 stands for a silanol beside a methyl. The surface is a low-k SiOCH.", "what": "Exchange. It breaks Hf–Cl and H–O, and makes Hf–O and H–Cl.", "abbreviations": {"Cp": "cyclopentadienyl, C5H5"}, "about": "In area-selective deposition, unwanted growth often starts at a few sites or flaws of the surface that should stay bare. This is one first reaction at such a site, of a precursor, a fragment of one, an inhibitor, a co-reactant or a by-product. The second reactant is a small molecule that stands for one site of a surface, and its other groups only cap the bonds that would go on into the solid. It's free in the gas, so it lacks the solid's stiffness, crowding and neighbouring sites, and a cap that bends round and binds can set a value or a trend. Each molecule is taken as a monomer, though some dimerise, as many of Al's do. The entropies and rates are those of two free molecules, so they don't give a chance of sticking to a surface. The reaction was listed by rule, so the same pair may react faster in another way, and its molecules may never have been made. A complex may be held by a cap, and needn't be the lowest. Formulas show which atoms were joined at the start, and no multiple bonds.", "method": {"program": "PySCF 2.15.1, in Gaussian basis sets with density fitting. Elements beyond Kr have scalar-relativistic core potentials, and lighter ones no relativity.", "search": "The learned potential OrbMol-v2 searched each molecule's shapes, conformers and spins. It sought the path from random guesses with the bonds half made, and by drawing the free molecules together, and followed each saddle down on both sides. Isomers of one complex are taken to interconvert freely.", "structures": "The lowest few forms of each molecule and the lowest path's saddles were relaxed in ωB97X-D3(BJ), in def2-TZVP with def2-SVP on C and H. So were that path's intermediates, and the reactants' complex and the deepest one where the potential binds them by over 34 kJ/mol, in one whole spin. That functional also gave the harmonic vibrations (by finite differences), the dipoles, the Mayer bond orders and the Hirshfeld charges, whose free atoms are spherical, spin-restricted Hartree–Fock ones.", "energies": "Single points on those structures in def2-TZVPD, with no counterpoise correction. ωB97M-V is the main method, and each molecule has the spin that is lowest in it. Open shells are unrestricted, and so is a singlet saddle, pair's complex or molecule with a partly filled d shell, where ωB97X-D3(BJ) finds that lower. Those states were tested for stability only in that functional, from which the others start. The d⁰ molecules of Cr, Ru and Os were tested too, unless a doubt says otherwise, but are taken as open shells only where all four functionals prefer that by 8 kJ/mol or more, since exact exchange favours it. Other singlet molecules are restricted and untested. r²SCAN has no exact exchange, and usually puts barriers too low. Spin–orbit coupling is left out, but for the levels of free O, OH and halogen atoms, which are from separate first-order PBE0 runs in our DFT code.", "thermal_terms": "Ideal gases at 1 bar, of rigid rotors with unscaled harmonic vibrations, each in one conformer. The entropy of modes under about 100 cm⁻¹ is damped by Grimme's formula. All the methods share these terms.", "rates": "Transition-state theory from the free reactants over each saddle, with Eckart's tunnelling. That is in series with their meeting, as hard spheres 5 Å across, and with the products' parting, by detailed balance with such a meeting (or for a single product, with its falling apart at kT/h). They're forward rates, in the limit of high pressure, with any complex in a steady state. An error of 10 kJ/mol changes one eightfold at 300 °C. The shared entropies' error can be tenfold too, and isn't in the spread."}, "known_errors": ["Against measurements on small molecules, ωB97M-V missed three of our five marks. Its reaction enthalpies are off by 7 kJ/mol on average (8%) in 27 cases with no transition metal, which passed, and by 20 (24%) in 14 with one, which missed. Its 16 rates of abstraction are off threefold on average, which passed. Its 12 other rates are off twentyfold, and their changes between like cases by 106%, which missed. The worst are its only two of transition metals: Ti(NMe2)4 with NH3 is ten million times too slow, for no known reason, and Fe(CO)4 with H2, which changes spin, 20,000 times too fast. Its 20 activation energies are off by 7 kJ/mol (42%), which missed. In that order CCSD(T), which lacks that Ti case, is off by 6%, 16%, elevenfold, eightfold and 21%. Four more cases have no calculated rate. Nearly all the rates are of silanes and germanes, and none is of Mo, W, Ru, Rh or Ir, nor of an exchange between centres, a silylation, an addition to an oxo or a transfer of O.", "In 47 random cases with a rate, most of them small, a separate search from other random starts gave one over ten times higher in 1 (2%), by 300,000 times, and over ten times lower in 2.", "DFT refines only the potential's lowest saddle for a stage, unless that fails. ", "No site's model was checked against a measurement on a surface. So a small difference between two sites may be chance."], "molecules": {"HfCpCl3": {"spin": "singlet", "reacting_bonds": ["Hf–Cl 2.35 Å, order 1.10"], "charges_e": ["Hf +0.56"], "dipole_D": 4.32, "symmetry_number": 1}, "Si(OH)(CH3)(OSiH3)2": {"spin": "singlet", "reacting_bonds": ["H–O 0.96 Å, order 0.93"], "dipole_D": 0.54, "symmetry_number": 1}, "Hf(OSi(CH3)(OSiH3)2)CpCl2": {"spin": "singlet", "reacting_bonds": ["Hf–O 1.93 Å, order 1.01"], "charges_e": ["Hf +0.64"], "dipole_D": 3.21, "symmetry_number": 1}, "HCl": {"spin": "singlet", "reacting_bonds": ["H–Cl 1.28 Å, order 0.99"], "dipole_D": 1.26, "symmetry_number": 1}}, "reaction_enthalpy_at_298_K_kJ_mol": {"ωB97M-V": -14.4, "PW6B95-D3(BJ)": -14.7, "PBE0-D3(BJ)": -8.9, "r²SCAN-D4": -8.8, "range": "5.9 kJ/mol, 50% of their mean size", "signs": "agree"}, "of_which_zero_point_kJ_mol": -8.5, "reaction_entropy_at_298_K_J_mol_K": -66.0, "ωB97M-V_reaction_free_energy_at_1_bar_kJ_mol": {"100 °C": 10.8, "200 °C": 18.2, "300 °C": 25.7, "400 °C": 33.2}, "paths": [{"whole_spin": "singlet", "tries": 224, "path": "The lowest found. A lower one may exist.", "stages": [{"saddle_between": "the reactants' complex and the products' complex, by descents on the potential, whose saddle is like this one", "imaginary_mode_cm-1": "262i", "enthalpy_over_the_free_reactants_at_298_K_kJ_mol": {"ωB97M-V": -13.3, "PW6B95-D3(BJ)": -16.5, "PBE0-D3(BJ)": -12.2, "r²SCAN-D4": -12.7, "range": "4.3 kJ/mol, 31% of their mean size", "signs": "agree"}, "of_which_zero_point_kJ_mol": -5.4, "entropy_at_298_K_J_mol_K": -234.7, "parting": ["Hf–Cl 2.88 Å, order 0.40", "H–O 1.43 Å, order 0.17"], "forming": ["Hf–O 2.04 Å, order 0.74", "H–Cl 1.39 Å, order 0.72"], "charge_on_the_first_reactants_atoms_e": 0.15, "structure_Å": "Hf 0.00 0.00 0.00; C -2.04 -0.03 -1.39; H -2.05 -0.71 -2.25; C -2.45 -0.34 -0.07; H -2.82 -1.30 0.28; C -2.23 0.81 0.73; H -2.42 0.88 1.80; C -1.69 1.83 -0.09; H -1.38 2.82 0.23; C -1.56 1.31 -1.41; H -1.14 1.83 -2.26; Cl 0.18 -0.49 2.33; Cl 1.68 1.66 -0.03; Cl 1.06 -0.51 -2.63; C 0.15 -4.75 -0.99; H -0.71 -4.62 -1.66; H 1.07 -4.74 -1.59; H 0.07 -5.74 -0.51; Si 0.19 -3.42 0.29; O 0.35 -1.96 -0.45; H 0.81 -1.57 -1.75; O 1.44 -3.63 1.30; Si 2.75 -2.82 1.87; H 2.98 -1.59 1.07; H 2.56 -2.48 3.30; H 3.93 -3.71 1.73; O -1.21 -3.41 1.13; Si -1.74 -3.36 2.68; H -0.62 -3.32 3.64; H -2.61 -2.16 2.85; H -2.56 -4.57 2.92"}], "lowest_complexes_found": [{"what": "the reactants' complex", "enthalpy_over_the_free_reactants_at_298_K_kJ_mol": {"ωB97M-V": -65.6, "PW6B95-D3(BJ)": -67.4, "PBE0-D3(BJ)": -58.4, "r²SCAN-D4": -54.2, "range": "13.2 kJ/mol, 21% of their mean size", "signs": "agree"}, "entropy_at_298_K_J_mol_K": -228.5, "parting": ["Hf–Cl 2.45 Å, order 0.88", "H–O 0.97 Å, order 0.86"], "forming": ["Hf–O 2.29 Å, order 0.39", "H–Cl 2.27 Å, order 0.08"], "charge_on_the_first_reactants_atoms_e": -0.07}]}], "rates": {"°C": [100, 200, 300, 400], "log10_rate_constant_cm3_per_molecule_and_s": {"ωB97M-V": [-16.9, -17.1, -17.2, -17.3], "PW6B95-D3(BJ)": [-16.4, -16.7, -16.9, -17.0], "PBE0-D3(BJ)": [-17.0, -17.2, -17.3, -17.3], "r²SCAN-D4": [-16.9, -17.2, -17.3, -17.3], "range": [0.6, 0.5, 0.4, 0.3]}, "ωB97M-V_log10_chance_per_collision": [-7.2, -7.5, -7.6, -7.7], "ωB97M-V_limited_at_300_°C_by": "a saddle", "ωB97M-V_tunnelling_factor_at_the_highest_saddle": [1.0, 1.0, 1.0, 1.0]}, "doubts": ["Some of these results are doubtful; see the notes after them."], "notes_on_the_results": {"doubts": ["Its highest saddle lies below the free reactants in electronic energy, where transition-state theory overstates the rate. No barrier was sought on the way into the complex before it."]}, "run_times": ["search over shapes, conformers and spins, with the learned potential OrbMol-v2, 3 runs (2 to 17 atoms): 10 to 109 s each on 4 vCPUs (AMD EPYC).", "ωB97X-D3(BJ) relaxations and vibrations, and single points in four functionals, in PySCF, 2 runs (14 to 17 atoms): 1,043 to 1,464 s each on 8 vCPUs (AMD EPYC).", "search over shapes, conformers and spins, with the learned potential OrbMol-v2 (29 atoms): 189 s on 16 vCPUs (AMD EPYC).", "ωB97X-D3(BJ) relaxations and vibrations, and single points in four functionals, in PySCF (29 atoms): 6,482 s on 32 vCPUs (Intel Xeon).", "ωB97X-D3(BJ) relaxations and vibrations, and single points in four functionals, in PySCF (2 atoms): 8 s on 4 vCPUs (AMD EPYC).", "search for a reaction's path, with the learned potential OrbMol-v2, 2 runs (31 atoms): 1,683 to 2,708 s each on 16 vCPUs (AMD EPYC).", "ωB97X-D3(BJ) saddle search and vibrations, and single points in four functionals, in PySCF (31 atoms): 4,412 s on 32 vCPUs (AMD EPYC).", "ωB97X-D3(BJ) relaxation of a complex, its vibrations, and single points in four functionals, in PySCF (31 atoms): 5,898 s on 32 vCPUs (AMD EPYC)."]}